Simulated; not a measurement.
{"material": "Pnma Ir₃Si₄(100) on Pnnm InS(101)", "family": "metals on semiconductors and insulators", "design": {"substrate": "InS", "film": "Ir3Si4", "fit": 1}, "method": "One abrupt interface between two stoichiometric slabs in vacuum, at 0 K, with the film strained to the substrate. Indices are on the axes of each space group's standard setting. Each crystal was relaxed beforehand in r²SCAN+rVV10 in VASP. The learned potential PET-MAD ranked its faces and endings, and with D3 chose the arrangement, and but for magnetic metals and some other magnets set the film's thinning and inner displacements and each slab's far face, which DFT holds as they are. r²SCAN+rVV10 in our DFT code (PAW, 480 eV, dipole correction) relaxed up to 6 Å on each side of the interface, and the same atoms of each slab alone, for up to three pairs of endings. The values are those of the pair with the highest work of separation less the cost of its two cuts, which is the potential's less what the bare slabs gain in DFT. Band edges are those of the unstrained bulk crystals in HSE06, plus any spin–orbit shift from r²SCAN in VASP, lined up by the atoms' potentials in each slab's middle, and followed to the interface along any field there.", "check_against_measurements": {"summary": "The barriers were compared with published measurements on 249 pairs, whatever face was measured and with a pair's two barriers related by its measured gap, and were 0.45 eV off for electrons and 0.53 for holes (root mean square), with the largest misses on wide gaps. Their differences between two substrates under one metal beat predicting none, though for electrons only narrowly without the gaps of over 5 eV, but those between two metals on one substrate didn't: they were 0.44 eV off against 0.38, though 70% of those measured at 0.2 eV or more had the right sign. The works were compared with those of 62 pairs, mostly from liquid drops on ceramics or glass and then raised by 28% (the median by which the solid metals' calculated surface energies exceed their liquids' measured surface tensions), and were 0.76 J/m² too high on average, most of all on nitrides, SiC and diamond, and their differences were worse than predicting none (1.04 against 0.54 J/m²). The dipole is unchecked. Where two metals' barriers were calculated to differ by 0.65 eV or more, the measured difference was typically a third of that, so a ranking of metals is the calculation's, and may not hold in real contacts. The 25 electron barriers that were calculated at 0.6 eV or less, with 1.5 eV or more for holes, were 0.5 eV too low on average. About a fifth of the library was added after this comparison: most of its magnets, ordered alloys and semimetals, every crystal of over 24 atoms, and those with Pr, Nd or a noble gas. Eleven electron barriers with those metals, seven of them Cr's, were then 0.77 eV off, or 0.43 without Cr on BN, which was 2.2 eV too low. Three more were stopped unfinished.", "properties": {"electron barrier": {"bar": "missed, with an error in a change of substrate of 0.63 eV, against a bar of 0.40 and 1.31 for predicting no change", "least_change_taken_as_resolved": "0.65 eV"}, "hole barrier": {"bar": "missed, with an error in a change of substrate of 0.80 eV, against a bar of 0.40 and 1.71 for predicting no change", "least_change_taken_as_resolved": "0.8 eV"}}, "failed": {"a barrier's change between two metals on one substrate": "an error of 0.44 eV, against a bar of 0.40 and 0.38 for predicting no change", "work of separation": "an error in a change of 1.04 J/m², against a bar of 0.45 and 0.54 for predicting no change"}}, "known_limit": "Against measurements of liquid metals on crystals with a gap, this method's works of separation did worse than predicting no change. They are those of ideal, clean faces, and can be many times the measured ones, above all on diamond, SiC and nitrides.", "warnings": ["Only those faces of Ir₃Si₄ that have small cells were tried, so it may have one of lower energy.", "Nothing tests whether the two crystals would react, or whether this interface could be grown. Other faces, endings or oxygen contents can give very different values."], "caution": "Some of these results are doubtful; see the notes after them.", "substrate": {"formula": "InS", "space_group": "Pnnm", "lattice_lengths_A": [4.488, 10.7, 3.954], "face": "(101)", "cells_in_the_ending": 1, "outer_planes_before_relaxing": "In₂, S₄ at 0.4 Å, In₂ at 0.7 Å, In₂ at 3.0 Å", "hse06_gap_eV": 1.89, "r2scan_rvv10_gap_without_spin_orbit_coupling_eV": 1.48, "spin_orbit_coupling_included": true, "bare_ionisation_energy_eV": 5.75, "bare_electron_affinity_eV": 3.86}, "film": {"formula": "Ir3Si4", "space_group": "Pnma", "lattice_lengths_A": [18.859, 3.691, 5.79], "face": "(100)", "cells_in_the_ending": 1, "outer_planes_before_relaxing": "Si, Ir at 0.3 Å, Ir at 1.5 Å, Si at 1.9 Å", "note": "The lattice lengths are the unstrained crystal's, and the bare levels the strained film's.", "bare_work_function_eV": 4.78}, "fit": "3 cells of Ir₃Si₄(100) on 1 of InS(101), with [001] along [10-1], in 64.0 Å² and 148 atoms; the film is strained by +3.3% and −3.4% in the plane and +0.4% along its normal", "values": {"electron_barrier_eV": 0.26, "hole_barrier_eV": 1.63, "work_of_separation_J_per_m2": 1.75, "shortest_distance_across_A": 2.19, "interface_dipole_eV": 0.66}, "standard_errors": {}, "definitions": {"electron_barrier_eV": "The substrate's conduction edge less the Fermi level.", "hole_barrier_eV": "The Fermi level less the substrate's valence edge.", "work_of_separation_J_per_m2": "The energy to part the interface into two relaxed slabs, with the film still strained.", "shortest_distance_across_A": "The shortest distance between an atom of the substrate and one of the film.", "interface_dipole_eV": "How far joining raises the film's levels against the substrate's, from where a common vacuum level puts them."}, "search": ["the learned potential PET-MAD, with D3's dispersion, relaxed 48 placings of 3 pairs of endings, and has a work of separation of 1.91 J/m² for this one", "InS ends, before relaxing and in one cell of its face, in In₂, S₄ at 0.4 Å, In₂ at 0.7 Å, In₂ at 3.0 Å", "Ir₃Si₄ ends, before relaxing and in one cell of its face, in Si, Ir at 0.3 Å, Ir at 1.5 Å, Si at 1.9 Å"], "other_endings": ["in the same DFT with Ir₃Si₄ ending in Si, Ir₂ at 1.0 Å, Si at 1.6 Å, Si at 2.6 Å, which ranks 0.23 J/m² behind: electron barrier 0.25 eV, hole barrier 1.64 eV, dipole +0.69 eV and work of separation 1.79 J/m² (its joined cell's furthest atom, of In, moved 2.37 Å; less sure, for a rearranged joined cell)", "in the same DFT with Ir₃Si₄ ending in Si, Si at 1.0 Å, Ir₂ at 1.6 Å, Si at 2.6 Å, which ranks 0.28 J/m² behind: electron barrier 0.01 eV, hole barrier 1.88 eV, dipole +0.73 eV and work of separation 1.48 J/m² (its joined cell's furthest atom, of In, moved 1.09 Å; less sure, for charge in r²SCAN's own bands)"], "bonding": "shortest distance across 2.19 Å (Si–S, the film's atom first); contacts within 1.17 times their covalent radii and 0.7 Å of both atoms' shortest: Si–S 3.1 per nm² at 2.19–2.23 Å, Ir–S 3.1 per nm² at 2.55–2.62 Å, Ir–In 10.9 per nm² at 2.67–3.21 Å, Si–In 1.6 per nm² at 2.82 Å", "structure": {"cell_A": [[5.981, 0.0, 0.0], [0.0, 10.7, 0.0], [0.0, 0.0, 56.0]], "symbols": "In In S S S S In In In In S S S S In In In In S S S S In In In In S S S S In In In In S S S S In In In In S S S S In In In In S S S S In In In In S S S S In In Si Si Ir Ir Si Si Ir Ir Si Si Si Ir Ir Si Si Si Ir Ir Si Si Ir Ir Si Si Si Ir Ir Si Si Si Ir Ir Si Si Ir Ir Si Si Si Ir Ir Si Si Si Ir Ir Si Si Ir Ir Si Si Si Ir Ir Si Si Si Ir Ir Si Si Ir Ir Si Si Si Ir Ir Si Si Si Ir Ir Si Si Ir Ir Si Si Si Ir Ir Si", "substrate_atoms": 64, "positions_from_the_learned_potential_A": [[0.28, 9.5, 7.84], [3.27, 6.56, 7.85], [0.6, 3.79, 7.6], [3.59, 1.56, 7.64], [0.74, 7.03, 7.71], [3.73, 9.03, 7.71], [1.13, 1.46, 8.01], [4.13, 3.9, 8.01], [3.43, 9.49, 10.25], [0.43, 6.56, 10.24], [3.76, 3.79, 10.61], [0.76, 1.57, 10.61], [3.87, 7.01, 10.62], [0.88, 9.04, 10.61], [4.21, 1.36, 10.9], [1.22, 4.0, 10.91], [0.69, 9.42, 13.17], [3.68, 6.62, 13.17], [1.05, 3.71, 13.49], [4.04, 1.64, 13.49], [1.17, 6.99, 13.6], [4.16, 9.06, 13.6], [1.53, 1.28, 13.91], [4.52, 4.07, 13.91], [4.06, 9.42, 16.14], [1.07, 6.62, 16.14], [4.41, 3.71, 16.45], [1.42, 1.64, 16.45], [4.54, 6.99, 16.57], [1.55, 9.06, 16.57], [4.9, 1.28, 16.88], [1.91, 4.07, 16.88], [1.44, 9.42, 19.11], [4.43, 6.62, 19.11], [1.8, 3.71, 19.42], [4.79, 1.64, 19.42], [1.93, 6.99, 19.53], [4.92, 9.06, 19.53], [2.28, 1.28, 19.85], [5.27, 4.07, 19.85], [4.81, 9.42, 22.07], [1.82, 6.62, 22.07], [5.17, 3.71, 22.39], [2.17, 1.64, 22.39], [5.29, 6.99, 22.5], [2.3, 9.06, 22.5], [5.65, 1.28, 22.81], [2.66, 4.07, 22.81], [2.22, 9.36, 25.04], [5.13, 6.69, 25.07], [2.47, 3.77, 25.36], [5.47, 1.65, 25.34], [2.66, 6.95, 25.64], [5.65, 9.16, 25.25], [2.94, 1.32, 25.63], [5.91, 4.1, 25.69], [5.55, 9.8, 27.7], [2.61, 6.68, 28.29], [5.89, 3.57, 28.26], [3.13, 1.89, 28.2], [0.06, 7.25, 28.22], [3.16, 9.13, 28.32], [1.68, 0.23, 29.3], [2.11, 3.96, 29.3], [1.95, 0.2, 48.4], [4.81, 1.98, 47.52], [0.17, 0.2, 46.84], [2.54, 1.98, 46.86], [3.86, 0.2, 45.85], [0.81, 1.99, 45.13], [5.46, 0.21, 44.03], [3.1, 1.99, 44.01], [1.75, 0.2, 43.46], [4.95, 1.99, 42.45], [2.3, 1.98, 41.68], [0.63, 0.2, 41.33], [4.24, 1.97, 40.14], [2.58, 0.19, 39.8], [5.91, 0.19, 39.02], [3.13, 1.95, 38.02], [1.78, 0.17, 37.46], [5.39, 1.99, 37.4], [4.06, 0.19, 36.35], [1.07, 1.97, 35.64], [2.39, 0.18, 34.61], [4.75, 1.97, 34.58], [0.11, 0.18, 34.0], [2.91, 1.98, 32.96], [5.56, 2.0, 32.22], [1.15, 0.16, 31.91], [3.71, 1.95, 30.75], [5.13, 0.14, 30.52], [1.95, 3.77, 48.4], [4.81, 5.55, 47.52], [0.17, 3.77, 46.84], [2.54, 5.55, 46.86], [3.86, 3.77, 45.85], [0.81, 5.55, 45.13], [5.46, 3.77, 44.03], [3.1, 5.55, 44.01], [1.75, 3.77, 43.46], [4.95, 5.56, 42.45], [2.3, 5.55, 41.68], [0.63, 3.76, 41.33], [4.24, 5.54, 40.14], [2.58, 3.76, 39.8], [5.91, 3.76, 39.02], [3.13, 5.52, 38.02], [1.78, 3.73, 37.46], [5.39, 5.56, 37.4], [4.06, 3.75, 36.35], [1.07, 5.53, 35.65], [2.39, 3.76, 34.61], [4.74, 5.54, 34.58], [0.12, 3.77, 33.99], [2.9, 5.57, 32.95], [5.51, 5.57, 32.21], [1.13, 3.8, 31.88], [3.66, 5.68, 30.7], [5.12, 3.82, 30.32], [1.95, 7.34, 48.4], [4.81, 9.12, 47.52], [0.17, 7.33, 46.84], [2.54, 9.12, 46.86], [3.86, 7.33, 45.85], [0.81, 9.12, 45.13], [5.46, 7.34, 44.03], [3.1, 9.12, 44.01], [1.75, 7.34, 43.46], [4.95, 9.12, 42.45], [2.3, 9.11, 41.68], [0.63, 7.33, 41.33], [4.24, 9.11, 40.14], [2.58, 7.32, 39.8], [5.91, 7.32, 39.02], [3.13, 9.09, 38.02], [1.78, 7.3, 37.46], [5.39, 9.12, 37.4], [4.06, 7.32, 36.35], [1.07, 9.1, 35.65], [2.4, 7.32, 34.64], [4.76, 9.08, 34.6], [0.14, 7.31, 33.99], [2.92, 9.06, 32.95], [5.56, 9.04, 32.25], [1.16, 7.29, 31.9], [3.74, 8.99, 30.74], [5.35, 7.29, 30.29]], "relaxed_positions_A": [[0.28, 9.5, 7.84], [3.27, 6.56, 7.85], [0.6, 3.79, 7.6], [3.59, 1.56, 7.64], [0.74, 7.03, 7.71], [3.73, 9.03, 7.71], [1.13, 1.46, 8.01], [4.13, 3.9, 8.01], [3.43, 9.49, 10.25], [0.43, 6.56, 10.24], [3.76, 3.79, 10.61], [0.76, 1.57, 10.61], [3.87, 7.01, 10.62], [0.88, 9.04, 10.61], [4.21, 1.36, 10.9], [1.22, 4.0, 10.91], [0.69, 9.42, 13.17], [3.68, 6.62, 13.17], [1.05, 3.71, 13.49], [4.04, 1.64, 13.49], [1.17, 6.99, 13.6], [4.16, 9.06, 13.6], [1.53, 1.28, 13.91], [4.52, 4.07, 13.91], [4.06, 9.42, 16.14], [1.07, 6.62, 16.14], [4.41, 3.71, 16.45], [1.42, 1.64, 16.45], [4.54, 6.99, 16.57], [1.55, 9.06, 16.57], [4.9, 1.28, 16.88], [1.91, 4.07, 16.88], [1.44, 9.42, 19.11], [4.43, 6.62, 19.11], [1.8, 3.71, 19.42], [4.79, 1.64, 19.42], [1.93, 6.99, 19.53], [4.92, 9.06, 19.53], [2.28, 1.28, 19.85], [5.27, 4.07, 19.85], [4.81, 9.42, 22.07], [1.82, 6.62, 22.07], [5.17, 3.71, 22.39], [2.17, 1.64, 22.39], [5.29, 6.99, 22.5], [2.3, 9.06, 22.5], [5.65, 1.28, 22.81], [2.66, 4.07, 22.81], [2.2, 9.34, 25.04], [5.1, 6.67, 25.07], [2.46, 3.74, 25.35], [5.47, 1.64, 25.33], [2.64, 6.94, 25.65], [5.63, 9.13, 25.25], [2.92, 1.3, 25.59], [5.91, 4.1, 25.71], [5.55, 9.79, 27.7], [2.55, 6.72, 28.38], [5.95, 3.52, 28.27], [3.19, 1.89, 28.19], [0.02, 7.24, 28.19], [3.13, 9.16, 28.27], [1.67, 0.27, 29.3], [2.15, 3.95, 29.33], [1.96, 0.21, 48.41], [4.83, 1.99, 47.53], [0.18, 0.21, 46.86], [2.55, 1.99, 46.88], [3.88, 0.21, 45.87], [0.82, 2.0, 45.15], [5.47, 0.22, 44.05], [3.11, 2.0, 44.02], [1.76, 0.21, 43.48], [4.97, 2.0, 42.46], [2.31, 1.99, 41.69], [0.65, 0.2, 41.34], [4.25, 1.98, 40.16], [2.59, 0.2, 39.81], [5.92, 0.2, 39.04], [3.14, 1.96, 38.03], [1.79, 0.17, 37.47], [5.4, 2.0, 37.41], [4.08, 0.19, 36.36], [1.09, 1.98, 35.65], [2.4, 0.18, 34.62], [4.77, 1.98, 34.58], [0.12, 0.19, 34.01], [2.91, 1.98, 32.97], [5.57, 2.02, 32.24], [1.15, 0.17, 31.92], [3.72, 1.95, 30.76], [5.13, 0.14, 30.57], [1.96, 3.78, 48.41], [4.83, 5.56, 47.53], [0.18, 3.77, 46.86], [2.55, 5.56, 46.88], [3.88, 3.78, 45.87], [0.82, 5.56, 45.15], [5.47, 3.78, 44.05], [3.11, 5.56, 44.02], [1.76, 3.78, 43.48], [4.97, 5.57, 42.46], [2.31, 5.56, 41.69], [0.65, 3.77, 41.34], [4.25, 5.55, 40.16], [2.59, 3.77, 39.81], [5.92, 3.77, 39.04], [3.14, 5.53, 38.03], [1.79, 3.74, 37.47], [5.4, 5.56, 37.41], [4.08, 3.76, 36.36], [1.09, 5.54, 35.66], [2.39, 3.77, 34.62], [4.76, 5.55, 34.58], [0.13, 3.78, 34.0], [2.89, 5.58, 32.96], [5.52, 5.58, 32.23], [1.11, 3.82, 31.88], [3.68, 5.69, 30.71], [5.15, 3.83, 30.34], [1.96, 7.34, 48.41], [4.83, 9.13, 47.53], [0.18, 7.34, 46.86], [2.55, 9.13, 46.88], [3.88, 7.34, 45.87], [0.82, 9.13, 45.15], [5.47, 7.35, 44.05], [3.11, 9.13, 44.02], [1.76, 7.34, 43.48], [4.97, 9.13, 42.46], [2.31, 9.12, 41.69], [0.65, 7.34, 41.34], [4.25, 9.11, 40.16], [2.59, 7.33, 39.81], [5.92, 7.33, 39.04], [3.14, 9.09, 38.03], [1.79, 7.31, 37.47], [5.4, 9.13, 37.41], [4.08, 7.33, 36.36], [1.08, 9.11, 35.66], [2.4, 7.33, 34.64], [4.77, 9.09, 34.59], [0.16, 7.31, 34.0], [2.93, 9.06, 32.95], [5.57, 9.03, 32.26], [1.17, 7.29, 31.9], [3.76, 8.99, 30.73], [5.37, 7.29, 30.29]], "largest_force_eV_per_A": 0.061}, "notes_on_the_results": {"warnings": ["The joined cell has rearranged, moving an atom of In in InS by 1.7 Å, and another search could end elsewhere."]}, "run_times": ["structure search with the learned potential PET-MAD and D3 (148 atoms): 320 s on 16 vCPUs (AMD EPYC).", "r²SCAN+rVV10 potentials and edges of a bulk crystal in our DFT code (8 atoms): 10 s on 16 vCPUs (Intel Xeon).", "HSE06 band edges of a bulk crystal in our DFT code (8 atoms): 8 s on 16 vCPUs (AMD EPYC).", "r²SCAN+rVV10 relaxation of a slab in our DFT code, 7 runs (64 to 148 atoms): 129 to 718 s each on 16 vCPUs (AMD EPYC, Intel Xeon).", "r²SCAN+rVV10 single point of a slab in our DFT code, 3 runs (148 atoms): 209 to 218 s each on 60 vCPUs (AMD EPYC).", "r²SCAN+rVV10 single point of a slab in our DFT code, 4 runs (64 to 84 atoms): 68 to 122 s each on 16 vCPUs (AMD EPYC, Intel Xeon)."]}